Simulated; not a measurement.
{"material": "Pbca PdSe₂(001) on C2/m Al₂O₃(100)", "family": "junctions of semiconductors and insulators", "design": {"substrate": "Al2O3 C2/m", "film": "PdSe2", "fit": 1}, "method": "One abrupt interface between two stoichiometric slabs in vacuum, at 0 K, with the film strained to the substrate. Indices are on the axes of each space group's standard setting. Each crystal was relaxed beforehand in r²SCAN+rVV10 in VASP. The learned potential PET-MAD ranked its faces and endings, and with D3 chose the arrangement, and but for magnetic metals and some other magnets set the film's thinning and inner displacements and each slab's far face, which DFT holds as they are. r²SCAN+rVV10 in our DFT code (PAW, 480 eV, dipole correction) relaxed up to 6 Å on each side of the interface, and the same atoms of each slab alone, for up to three pairs of endings. The values are those of the pair with the highest work of separation less the cost of its two cuts, which is the potential's less what the bare slabs gain in DFT. Band edges are those of the unstrained bulk crystals in HSE06, plus any spin–orbit shift, lined up by the atoms' potentials in each slab's middle, and followed to the interface along any field there. The spin–orbit shifts of PdSe₂ are HSE06's own, on that build. They're how far the whole zone's edges move, against the mean potential, when the coupling is turned on.", "check_against_measurements": {"summary": "The valence offsets were compared with published measurements on 103 pairs, whatever face was measured, and the conduction offsets on 40, many of them derived from measured gaps. They were 0.91 and 0.93 eV off (root mean square). Half of the valence offsets were within 0.38 eV, but 19 missed by over 1 eV, and the worst by 3.9 eV. Sorted afterwards, those with a face that is said to be made neutral by a partly filled plane, or with a warning of a field, did no better than predicting no change, and those with a gap of over 6 eV were about 1.2 eV off. The work and the dipole are unchecked. About a fifth of the library was added after this comparison: most of its magnets, ordered alloys and semimetals, every crystal of over 24 atoms, and those with Pr, Nd or a noble gas.", "properties": {"valence offset": {"bar": "missed, with a mean error in a change of 0.92 eV, against a bar of 0.35 and 1.76 for predicting no change", "least_change_taken_as_resolved": "0.95 eV"}, "conduction offset": {"bar": "missed, with a mean error in a change of 0.70 eV, against a bar of 0.35 and 1.42 for predicting no change", "least_change_taken_as_resolved": "0.95 eV"}}}, "known_limit": "Our DFT code often warns that a k-mesh, which is shifted off Γ, lacks the crystal's symmetry. For 107 bulk crystals with that warning, the HSE06 gaps were within 0.1 eV of VASP's. Its effect on the slabs is untested.", "warnings": ["Nothing tests how far the two crystals would react in time, or whether this interface could be grown. Other faces, endings or oxygen contents can give very different values."], "caution": "Some of these results are doubtful; see the notes after them.", "substrate": {"formula": "Al2O3", "space_group": "C2/m", "lattice_lengths_A": [11.754, 2.903, 5.61], "face": "(100)", "cells_in_the_ending": 1, "outer_planes_before_relaxing": "AlO₂, Al at 0.9 Å, O₂ at 2.0 Å", "on_the_relaxed_bare_face": "each element's outermost atom lies at a depth of 0.0 Å for O and 0.3 Å for Al", "hse06_gap_eV": 6.64, "r2scan_rvv10_gap_without_spin_orbit_coupling_eV": 5.57, "spin_orbit_coupling_included": false, "bare_ionisation_energy_eV": 7.94, "bare_electron_affinity_eV": 1.3}, "film": {"formula": "PdSe2", "space_group": "Pbca", "lattice_lengths_A": [5.777, 5.901, 7.745], "face": "(001)", "cells_in_the_ending": 1, "outer_planes_before_relaxing": "Se₂, Pd₂ at 0.7 Å, Se₂ at 1.4 Å", "on_the_relaxed_bare_face": "each element's outermost atom lies at a depth of 0.0 Å for Se and 0.8 Å for Pd", "note": "The lattice lengths are the unstrained crystal's, and the bare levels the strained film's.", "hse06_gap_eV": 0.6, "r2scan_rvv10_gap_without_spin_orbit_coupling_eV": 0.07, "spin_orbit_coupling_included": true, "bare_ionisation_energy_eV": 4.97, "bare_electron_affinity_eV": 4.37}, "fit": "1 cell of PdSe₂(001) on 2 of Al₂O₃(100), with [100] along [001], in 32.6 Å² and 116 atoms; the film is strained by −1.6% and −2.9% in the plane and +4.7% along its normal", "values": {"valence_offset_eV": 2.78, "conduction_offset_eV": -3.26, "work_of_separation_J_per_m2": 0.44, "shortest_distance_across_A": 2.9, "interface_dipole_eV": -0.19, "alignment": "straddling (type I), with the lower conduction edge in PdSe₂ and the higher valence edge in PdSe₂"}, "standard_errors": {}, "definitions": {"valence_offset_eV": "The film's valence edge less the substrate's.", "conduction_offset_eV": "The film's conduction edge less the substrate's.", "work_of_separation_J_per_m2": "The energy to part the interface into two relaxed slabs, with the film still strained.", "shortest_distance_across_A": "The shortest distance between an atom of the substrate and one of the film.", "interface_dipole_eV": "How far joining raises the film's levels against the substrate's, from where a common vacuum level puts them."}, "search": ["the learned potential PET-MAD, with D3's dispersion, relaxed 32 placings, and has a work of separation of 0.42 J/m² for this one", "Al₂O₃ ends, before relaxing and in one cell of its face, in AlO₂, Al at 0.9 Å, O₂ at 2.0 Å", "PdSe₂ ends, before relaxing and in one cell of its face, in Se₂, Pd₂ at 0.7 Å, Se₂ at 1.4 Å"], "other_endings": [], "bonding": "shortest distance across 2.90 Å (Se–Al, the film's atom first); contacts within 1.17 times their covalent radii and 0.7 Å of both atoms' shortest: none", "structure": {"cell_A": [[0.0, 5.61, 0.0], [-5.806, 0.0, 0.0], [0.0, 0.0, 60.48]], "symbols": "O O Al Al O O Al Al O O O O Al Al O O Al Al O O O O Al Al O O Al Al O O O O Al Al O O Al Al O O O O Al Al O O Al Al O O O O Al Al O O Al Al O O O O Al Al O O Al Al O O O O Al Al O O Al Al O O Se Se Pd Pd Se Se Se Se Pd Pd Se Se Se Se Pd Pd Se Se Se Se Pd Pd Se Se Se Se Pd Pd Se Se Se Se Pd Pd Se Se", "substrate_atoms": 80, "positions_from_the_learned_potential_A": [[-1.45, 1.14, 7.61], [-1.45, 4.31, 7.63], [-2.9, 5.53, 7.86], [-1.45, 2.72, 8.44], [-2.9, 2.7, 9.46], [-2.9, 5.56, 9.68], [-1.45, 5.52, 10.65], [-2.9, 2.8, 11.34], [-1.45, 3.97, 11.43], [-1.45, 1.45, 11.54], [-2.9, 2.64, 13.29], [-0.0, 0.11, 13.41], [-1.45, 1.28, 13.46], [-2.9, 4.16, 14.22], [-1.45, 4.11, 15.21], [-1.45, 1.41, 15.32], [-2.9, 1.36, 16.3], [-1.45, 4.23, 17.07], [-2.9, 5.41, 17.11], [-0.0, 2.88, 17.24], [-1.45, 4.06, 18.99], [-1.45, 1.53, 19.12], [-2.9, 2.71, 19.16], [-1.45, 5.59, 19.93], [-2.9, 5.54, 20.91], [-2.9, 2.83, 21.02], [-1.45, 2.78, 22.0], [-2.9, 0.05, 22.77], [-1.45, 1.23, 22.81], [-1.45, 4.31, 22.94], [-2.91, 5.49, 24.69], [-5.8, 2.97, 24.8], [-1.45, 4.14, 24.87], [-2.91, 1.42, 25.58], [-1.45, 1.38, 26.54], [-1.45, 4.24, 26.75], [-0.0, 4.22, 27.76], [-1.45, 1.39, 28.36], [-0.01, 2.63, 28.56], [-0.01, 0.18, 28.61], [-4.35, 1.14, 7.61], [-4.35, 4.31, 7.63], [-5.81, 5.53, 7.86], [-4.35, 2.72, 8.44], [-5.81, 2.7, 9.46], [-5.8, 5.56, 9.68], [-4.35, 5.52, 10.65], [-5.8, 2.8, 11.34], [-4.35, 3.97, 11.43], [-4.35, 1.45, 11.54], [-5.81, 2.64, 13.29], [-2.9, 0.11, 13.41], [-4.35, 1.28, 13.46], [0.0, 4.16, 14.22], [-4.35, 4.11, 15.21], [-4.35, 1.41, 15.32], [0.0, 1.36, 16.3], [-4.35, 4.23, 17.07], [0.0, 5.41, 17.11], [-2.9, 2.88, 17.24], [-4.35, 4.06, 18.99], [-4.35, 1.53, 19.12], [0.0, 2.71, 19.16], [-4.35, 5.59, 19.93], [0.0, 5.54, 20.91], [0.0, 2.83, 21.02], [-4.35, 2.78, 22.0], [0.0, 0.05, 22.77], [-4.35, 1.23, 22.81], [-4.35, 4.31, 22.94], [-5.8, 5.49, 24.69], [-2.9, 2.97, 24.8], [-4.35, 4.14, 24.87], [-5.8, 1.42, 25.58], [-4.35, 1.38, 26.56], [-4.35, 4.24, 26.76], [-2.9, 4.22, 27.76], [-4.35, 1.4, 28.41], [-2.89, 2.63, 28.58], [-2.9, 0.18, 28.62], [-1.89, 0.82, 52.87], [-4.79, 4.79, 52.87], [-1.21, 4.23, 52.05], [-4.11, 1.38, 52.05], [-0.54, 2.0, 51.33], [-3.45, 3.62, 51.33], [-0.61, 4.8, 48.91], [-3.52, 0.81, 48.91], [-1.29, 1.41, 48.14], [-4.19, 4.21, 48.14], [-1.96, 3.61, 47.36], [-4.86, 1.99, 47.35], [-1.95, 0.81, 44.87], [-4.85, 4.79, 44.87], [-1.28, 4.21, 44.09], [-4.18, 1.4, 44.09], [-0.61, 2.0, 43.31], [-3.51, 3.62, 43.3], [-0.61, 4.81, 40.81], [-3.52, 0.83, 40.82], [-1.29, 1.41, 40.03], [-4.19, 4.21, 40.04], [-1.96, 3.61, 39.25], [-4.86, 1.99, 39.24], [-1.95, 0.81, 36.76], [-4.85, 4.79, 36.76], [-1.28, 4.21, 35.98], [-4.18, 1.4, 35.98], [-0.61, 2.0, 35.21], [-3.51, 3.61, 35.2], [-0.47, 4.82, 32.75], [-3.37, 0.81, 32.74], [-1.14, 1.43, 31.97], [-4.04, 4.2, 31.98], [-1.81, 3.65, 31.19], [-4.72, 2.0, 31.21]], "relaxed_positions_A": [[-1.45, 1.14, 7.61], [-1.45, 4.31, 7.63], [-2.9, 5.53, 7.86], [-1.45, 2.72, 8.44], [-2.9, 2.7, 9.46], [-2.9, 5.56, 9.68], [-1.45, 5.52, 10.65], [-2.9, 2.8, 11.34], [-1.45, 3.97, 11.43], [-1.45, 1.45, 11.54], [-2.9, 2.64, 13.29], [0.0, 0.11, 13.41], [-1.45, 1.28, 13.46], [-2.9, 4.16, 14.22], [-1.45, 4.11, 15.21], [-1.45, 1.41, 15.32], [-2.9, 1.36, 16.3], [-1.45, 4.23, 17.07], [-2.9, 5.41, 17.11], [0.0, 2.88, 17.24], [-1.45, 4.06, 18.99], [-1.45, 1.53, 19.12], [-2.9, 2.71, 19.16], [-1.45, 5.59, 19.93], [-2.9, 5.54, 20.91], [-2.9, 2.83, 21.02], [-1.45, 2.78, 22.0], [-2.9, 0.05, 22.77], [-1.45, 1.23, 22.81], [-1.45, 4.31, 22.94], [-2.91, 5.48, 24.69], [-5.81, 2.97, 24.81], [-1.45, 4.14, 24.88], [-2.91, 1.41, 25.59], [-1.45, 1.38, 26.55], [-1.46, 4.24, 26.75], [-0.01, 4.22, 27.76], [-1.46, 1.39, 28.36], [-0.02, 2.63, 28.57], [-0.01, 0.18, 28.62], [-4.35, 1.14, 7.61], [-4.35, 4.31, 7.63], [-5.81, 5.53, 7.86], [-4.35, 2.72, 8.44], [-5.81, 2.7, 9.46], [-5.8, 5.56, 9.68], [-4.35, 5.52, 10.65], [-5.8, 2.8, 11.34], [-4.35, 3.97, 11.43], [-4.35, 1.45, 11.54], [-5.81, 2.64, 13.29], [-2.9, 0.11, 13.41], [-4.35, 1.28, 13.46], [0.0, 4.16, 14.22], [-4.35, 4.11, 15.21], [-4.35, 1.41, 15.32], [0.0, 1.36, 16.3], [-4.35, 4.23, 17.07], [0.0, 5.41, 17.11], [-2.9, 2.88, 17.24], [-4.35, 4.06, 18.99], [-4.35, 1.53, 19.12], [0.0, 2.71, 19.16], [-4.35, 5.59, 19.93], [0.0, 5.54, 20.91], [0.0, 2.83, 21.02], [-4.35, 2.78, 22.0], [0.0, 0.05, 22.77], [-4.35, 1.23, 22.81], [-4.35, 4.31, 22.94], [-5.8, 5.49, 24.69], [-2.91, 2.97, 24.81], [-4.36, 4.14, 24.88], [-5.8, 1.41, 25.59], [-4.35, 1.38, 26.57], [-4.36, 4.24, 26.76], [-2.9, 4.22, 27.76], [-4.36, 1.39, 28.41], [-2.9, 2.63, 28.58], [-2.9, 0.18, 28.62], [-1.87, 0.82, 52.88], [-4.77, 4.8, 52.87], [-1.19, 4.23, 52.05], [-4.09, 1.39, 52.06], [-0.52, 2.0, 51.33], [-3.43, 3.62, 51.33], [-0.6, 4.81, 48.91], [-3.5, 0.82, 48.91], [-1.27, 1.41, 48.14], [-4.17, 4.22, 48.15], [-1.94, 3.62, 47.36], [-4.84, 2.0, 47.35], [-1.93, 0.81, 44.87], [-4.83, 4.8, 44.87], [-1.26, 4.22, 44.09], [-4.17, 1.41, 44.09], [-0.59, 2.01, 43.31], [-3.5, 3.63, 43.3], [-0.59, 4.82, 40.81], [-3.5, 0.83, 40.82], [-1.27, 1.41, 40.03], [-4.17, 4.22, 40.04], [-1.94, 3.62, 39.25], [-4.84, 2.0, 39.25], [-1.93, 0.81, 36.76], [-4.83, 4.8, 36.77], [-1.26, 4.22, 35.98], [-4.17, 1.41, 35.98], [-0.58, 2.01, 35.21], [-3.48, 3.61, 35.2], [-0.46, 4.82, 32.76], [-3.35, 0.81, 32.76], [-1.14, 1.43, 31.98], [-4.03, 4.2, 31.99], [-1.82, 3.65, 31.19], [-4.72, 2.0, 31.22]], "largest_force_eV_per_A": 0.013}, "notes_on_the_results": {"warnings": ["The comparison with measurements had no search of the whole zone, and took every spin–orbit shift from r²SCAN, so it doesn't test how the edges of PdSe₂ are found here."]}, "run_times": ["structure search with the learned potential PET-MAD and D3 (116 atoms): 235 s on 16 vCPUs (AMD EPYC).", "r²SCAN+rVV10 potentials and edges of a bulk crystal in our DFT code, 2 runs (10 to 12 atoms): 5 to 7 s each on 16 vCPUs (AMD EPYC, Intel Xeon).", "HSE06 band edges of a bulk crystal in our DFT code, 2 runs (10 to 12 atoms): 19 to 27 s each on 16 vCPUs (AMD EPYC, Intel Xeon).", "r²SCAN+rVV10 relaxation of a slab in our DFT code, 3 runs (36 to 116 atoms): 73 to 993 s each on 16 vCPUs (Intel Xeon).", "r²SCAN+rVV10 single point of a slab in our DFT code, 3 runs (36 to 116 atoms): 35 to 477 s each on 16 vCPUs (Intel Xeon).", "HSE06 band edges of Al₂O₃, at listed points and over the zone, in our DFT code (10 atoms): 12 s on 16 vCPUs (Intel Xeon).", "HSE06 band edges of PdSe₂, at listed points and over the zone, in our DFT code (12 atoms): 21 s on 16 vCPUs (AMD EPYC).", "HSE06 band edges of PdSe₂ over the zone, without and with spin–orbit coupling, each started from r²SCAN, in our DFT code (12 atoms): 339 s on 16 vCPUs (Intel Xeon)."]}